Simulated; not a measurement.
{"reaction": "SiHCl3 + (CH3)3CNH2 → SiCl3NHC(CH3)3 + H2", "what": "Protolysis in the gas: the (CH3)3CNH of (CH3)3CNH2 takes the place of H on Si, and that leaves with its H.", "about": "One reaction of two uncharged molecules in the gas. The first is a precursor for atomic layer or chemical vapour deposition, a fragment of one or the product of its earlier exchanges, and the other a co-reactant, etchant, by-product or radical that it may meet. Such reactions run where doses overlap, and are only analogues of those on a surface. The reaction was listed by rule, so the same pair may react faster in another way, and its molecules may never have been made. Each is taken as a monomer, though some, such as BH3 and many of Al's, dimerise. Formulas show which atoms are joined, and no multiple bonds.", "method": {"program": "PySCF 2.15.1, in Gaussian basis sets with density fitting. Elements beyond Kr have scalar-relativistic core potentials, and lighter ones no relativity.", "search": "The learned potential OrbMol-v2 searched each molecule's shapes, conformers and spins. It sought the path from random guesses with the bonds half made, and by drawing the free molecules together, and followed each saddle down on both sides. Isomers of one complex are taken to interconvert freely.", "structures": "The lowest few forms of each molecule and the lowest path's saddles were relaxed in ωB97X-D3(BJ), in def2-TZVP with def2-SVP on C and H. So were that path's intermediates, and the reactants' complex and the deepest one where the potential binds them by over 34 kJ/mol, in one whole spin. That functional also gave the harmonic vibrations (by finite differences), the dipoles, the Mayer bond orders and the Hirshfeld charges, whose free atoms are spherical, spin-restricted Hartree–Fock ones.", "energies": "Single points on those structures in def2-TZVPD, with no counterpoise correction. ωB97M-V is the main method, and each molecule has the spin that is lowest in it. Open shells are unrestricted, and so is a singlet saddle, pair's complex or molecule with a partly filled d shell, where ωB97X-D3(BJ) finds that lower. Those states were tested for stability only in that functional, from which the others start. The d⁰ molecules of Cr, Ru and Os were tested too, unless a doubt says otherwise, but are taken as open shells only where all four functionals prefer that by 8 kJ/mol or more, since exact exchange favours it. Other singlet molecules are restricted and untested. r²SCAN has no exact exchange, and usually puts barriers too low. Spin–orbit coupling is left out, but for the levels of free O, OH and halogen atoms, which are from separate first-order PBE0 runs in our DFT code.", "CCSD(T)": "On restricted Hartree–Fock orbitals with a frozen core, in def2-TZVPP, plus MP2's change on going to def2-QZVPP. It isn't extrapolated to a complete basis. Transition metals' outer s and p shells, and the d shells of Ga to Br and In to I, are correlated in these valence bases with no counterpoise correction, which overbinds their saddles and complexes (by up to 26 kJ/mol, or 39%, in a few tests in MP2).", "thermal_terms": "Ideal gases at 1 bar, of rigid rotors with unscaled harmonic vibrations, each in one conformer. The entropy of modes under about 100 cm⁻¹ is damped by Grimme's formula. All the methods share these terms.", "rates": "Transition-state theory from the free reactants over each saddle, with Eckart's tunnelling. That is in series with their meeting, as hard spheres 5 Å across, and with the products' parting, by detailed balance with such a meeting (or for a single product, with its falling apart at kT/h). They're forward rates, in the limit of high pressure, with any complex in a steady state. An error of 10 kJ/mol changes one eightfold at 300 °C. The shared entropies' error can be tenfold too, and isn't in the spread."}, "known_errors": ["Against measurements on small molecules, ωB97M-V missed three of our five marks. Its reaction enthalpies are off by 7 kJ/mol on average (8%) in 27 cases with no transition metal, which passed, and by 20 (24%) in 14 with one, which missed. Its 16 rates of abstraction are off threefold on average, which passed. Its 12 other rates are off twentyfold, and their changes between like cases by 106%, which missed. The worst are its only two of transition metals: Ti(NMe2)4 with NH3 is ten million times too slow, for no known reason, and Fe(CO)4 with H2, which changes spin, 20,000 times too fast. Its 20 activation energies are off by 7 kJ/mol (42%), which missed. In that order CCSD(T), which lacks that Ti case, is off by 6%, 16%, elevenfold, eightfold and 21%. Four more cases have no calculated rate. Nearly all the rates are of silanes and germanes, and none is of Mo, W, Ru, Rh or Ir, nor of an exchange between centres, a silylation, an addition to an oxo or a transfer of O.", "In 47 random cases with a rate, most of them small, a separate search from other random starts gave one over ten times higher in 1 (2%), by 300,000 times, and over ten times lower in 2.", "DFT refines only the potential's lowest saddle for a stage, unless that fails. "], "molecules": {"SiHCl3": {"spin": "singlet", "reacting_bonds": ["Si–H 1.47 Å, order 0.94"], "charges_e": ["Si +0.35"], "dipole_D": 0.83, "symmetry_number": 3}, "(CH3)3CNH2": {"spin": "singlet", "reacting_bonds": ["H–N 1.02 Å, order 0.99"], "dipole_D": 1.29, "symmetry_number": 1}, "SiCl3NHC(CH3)3": {"spin": "singlet", "reacting_bonds": ["Si–N 1.68 Å, order 1.31"], "charges_e": ["Si +0.38"], "dipole_D": 3.02, "symmetry_number": 1}, "H2": {"spin": "singlet", "reacting_bonds": ["H–H 0.76 Å, order 1.00"], "dipole_D": 0.0, "symmetry_number": 2}}, "reaction_enthalpy_at_298_K_kJ_mol": {"ωB97M-V": -68.5, "PW6B95-D3(BJ)": -67.8, "PBE0-D3(BJ)": -63.8, "r²SCAN-D4": -68.6, "CCSD(T)": -65.9, "range": "4.8 kJ/mol, 7% of their mean size", "signs": "agree"}, "of_which_zero_point_kJ_mol": -20.8, "reaction_entropy_at_298_K_J_mol_K": -51.0, "ωB97M-V_reaction_free_energy_at_1_bar_kJ_mol": {"100 °C": -49.0, "200 °C": -43.5, "300 °C": -38.3, "400 °C": -33.3}, "paths": [{"whole_spin": "singlet", "tries": 176, "path": "The lowest found. A lower one may exist.", "stages": [{"saddle_between": "the reactants' complex and the products' complex, by descents on the potential, whose saddle is like this one", "imaginary_mode_cm-1": "1505i", "enthalpy_over_the_free_reactants_at_298_K_kJ_mol": {"ωB97M-V": 139.4, "PW6B95-D3(BJ)": 136.4, "PBE0-D3(BJ)": 124.1, "r²SCAN-D4": 124.7, "CCSD(T)": 148.2, "range": "24.1 kJ/mol, 18% of their mean size", "signs": "agree"}, "of_which_zero_point_kJ_mol": -7.8, "entropy_at_298_K_J_mol_K": -177.9, "parting": ["Si–H 1.79 Å, order 0.50", "H–N 1.30 Å, order 0.36"], "forming": ["Si–N 1.83 Å, order 0.87", "H–H 1.05 Å, order 0.44"], "other_bonds_between_the_two": ["Si–H 1.84 Å, order 0.22"], "charge_on_the_first_reactants_atoms_e": -0.18, "structure_Å": "Cl 0.00 0.00 0.00; Si -0.45 1.35 -1.54; H -0.77 2.40 -2.95; Cl -2.49 1.12 -1.51; Cl 0.45 3.01 -0.73; C -0.83 -1.43 -3.27; H -1.60 -0.83 -3.77; H -1.09 -1.53 -2.21; H -0.82 -2.43 -3.71; C 0.55 -0.79 -3.43; C 0.91 -0.69 -4.92; H 1.88 -0.19 -5.06; H 0.99 -1.70 -5.36; H 0.15 -0.13 -5.48; C 1.62 -1.58 -2.69; H 2.61 -1.11 -2.80; H 1.69 -2.60 -3.10; H 1.39 -1.65 -1.61; N 0.50 0.62 -2.92; H -0.20 1.61 -3.35; H 1.45 1.00 -2.87"}]}], "rates": {"°C": [100, 200, 300, 400], "log10_rate_constant_cm3_per_molecule_and_s": {"ωB97M-V": [-34.5, -30.6, -28.0, -26.1], "PW6B95-D3(BJ)": [-34.0, -30.3, -27.8, -25.9], "PBE0-D3(BJ)": [-32.3, -28.9, -26.6, -25.0], "r²SCAN-D4": [-32.4, -29.0, -26.7, -25.0], "CCSD(T)": [-35.7, -31.6, -28.8, -26.8], "range": [3.4, 2.7, 2.2, 1.8]}, "ωB97M-V_log10_chance_per_collision": [-25.0, -21.2, -18.6, -16.8], "ωB97M-V_limited_at_300_°C_by": "a saddle", "ωB97M-V_tunnelling_factor_at_the_highest_saddle": [7.3, 2.9, 2.0, 1.6]}, "run_times": ["search over shapes, conformers and spins, with the learned potential OrbMol-v2, 4 runs (2 to 19 atoms): 12 to 45 s each on 4 vCPUs (AMD EPYC, Intel Xeon).", "ωB97X-D3(BJ) relaxations and vibrations, and single points in four functionals, in PySCF, 2 runs (5 to 19 atoms): 83 to 1,623 s each on 8 vCPUs (Intel Xeon).", "ωB97X-D3(BJ) relaxations and vibrations, and single points in four functionals, in PySCF, 2 runs (2 to 16 atoms): 8 to 340 s each on 4 vCPUs (AMD EPYC).", "search for a reaction's path, with the learned potential OrbMol-v2, 2 runs (21 atoms): 507 to 696 s each on 16 vCPUs (AMD EPYC, Intel Xeon).", "ωB97X-D3(BJ) saddle search and vibrations, and single points in four functionals, in PySCF (21 atoms): 1,260 s on 8 vCPUs (AMD EPYC).", "CCSD(T) in a triple-zeta basis, and MP2 in that and a quadruple-zeta one, in PySCF, 2 runs (19 to 21 atoms): 3,498 to 4,835 s each on 32 vCPUs (AMD EPYC, Intel Xeon).", "CCSD(T) in a triple-zeta basis, and MP2 in that and a quadruple-zeta one, in PySCF, 2 runs (2 to 5 atoms): 4 to 143 s each on 4 vCPUs (AMD EPYC).", "CCSD(T) in a triple-zeta basis, and MP2 in that and a quadruple-zeta one, in PySCF (16 atoms): 439 s on 16 vCPUs (AMD EPYC)."]}